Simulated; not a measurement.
{"formula": "Mg2Ni3As", "space_group": "P6_3/mmc", "property": "Bader charges", "method": {"name": "r²SCAN, with Bader's analysis of the density", "program": "our DFT code", "known_error": "In our tests on over 100 crystals, our DFT code's and VASP's mean charges of an element differed by 0.01 e in the median, and by about 0.3 e at most, in perchlorates, where our DFT code's match a calculation with all the electrons."}, "notes": ["A Bader charge is not an oxidation state: in a salt it's usually smaller, and in an alloy it also counts how the atoms share the space.", "Our own script averages the atoms' charges, and gives any maximum of the density on a bond between two like atoms of a non-metal or metalloid to those atoms.", "Electrons between the atoms, as in an electride, count as an atom's unless the density has a maximum there."], "caution": "The crystal's structure or ground state is in some doubt; see the notes after the results.", "values": {"mean_charges_e": {"Mg": 1.6, "Ni": -0.78, "As": -0.87}, "mean_basin_volumes_Å3": {"Mg": 5.6, "Ni": 16.5, "As": 19.5}}, "structure": {"cell": {"a": 4.976, "c": 7.485}, "sites": [["Mg", "4f", "1/3", "2/3", 0.0635], ["Ni", "6h", 0.8288, 0.6576, 0.25], ["As", "2a", 0, 0, 0]], "relaxed_in": "r²SCAN", "starting_structure": "a guess, made by putting other elements into another crystal's structure, and relaxing or resizing it with learned potentials"}, "ground_state": {"method": "r²SCAN", "program": "our DFT code", "energy_above_hull_meV_per_atom": 0, "magnetic_order": "antiferromagnetic", "kind_of_order_is_decided_in_this_method": false}, "notes_on_the_results": {"notes": ["The remaining notes are on the crystal's structure and ground state.", "Learned potentials relaxed some other structures of this formula and put them higher, and DFT didn't calculate them, so one may still be lower.", "The magnetic order is undecided, since the lowest states are too close to rank with confidence. Only some starts reach its moments, and DFT often gives such a metal moments that the real one lacks, so this one's may not be real."]}, "run_times": {"this_property": ["Our DFT code, r²SCAN single point with Bader charges (12 atoms, 700 k-points, spin-polarised): 71 s on 16 vCPUs (Intel Xeon)."]}}